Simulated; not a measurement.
{"formula": "Lu2BiO2", "space_group": "I4/mmm", "property": "pair of antisites", "of": {"defect": "Bi and Lu on each other's sites", "charge": 0}, "method": {"name": "r²SCAN supercell, relaxed in a fixed cell", "program": "dft", "known_error": "It wasn't checked against measurement; in our tests larger cells changed it by up to 0.52 eV, and may change it by more where the two atoms aren't neighbours or leave their sites."}, "notes": ["Two nearby atoms of unlike elements, from among Bi and Lu, were exchanged in a supercell of 60 atoms that repeats every 10.7 Å, and all atoms were relaxed in the fixed cell.", "The values leave out spin–orbit coupling."], "values": {"energy_to_exchange_two_nearby_atoms_eV": 7.6}, "structure": {"cell": {"a": 3.791, "c": 13.222}, "sites": [["Lu", "4e", 0, 0, 0.3313], ["Bi", "2a", 0, 0, 0], ["O", "4d", 0, 0.5, 0.25]], "relaxed_in": "r²SCAN", "starting_structure": "a guess, made by putting other elements into another crystal's structure, and relaxing or resizing it with learned potentials"}, "ground_state": {"method": "r²SCAN", "program": "dft", "energy_above_hull_meV_per_atom": 0, "magnetic_order": "none"}, "notes_on_the_results": {"notes": ["The pair is Bi–Lu (3.49 Å), whose exchange takes 7.60 eV.", "The mean distance to the atoms that were nearest to each site goes from 3.68 to 3.65 Å with Lu on Bi's site (7 Lu, 5 Bi and 8 O, which end at 3.11 to 4.14 Å) and from 2.18 to 2.58 Å with Bi on Lu's site (4 O, which end at 2.35 to 2.80 Å). Those atoms are each site's nearest before the swap, and needn't be so afterwards. The distances that shorten by 0.4 Å or more, to under 3.6 Å, are 2 Bi–Lu from 3.79 to 3.14 Å. In all, 2 Bi move by 0.7 Å.", "The final run's finer k-points lowered the swap's energy by 0.37 eV, which is included. A learned potential (PET-OMat) gave DFT its first guess, and found no other low minimum by pushing the atoms around this pair, leaving aside any in which it goes back."]}, "run_times": {"this_property": ["The learned potential PET-OMat, relaxations of a supercell with an antisite pair (60 atoms, 1 defect position): 35 s on 16 vCPUs (AMD EPYC).", "r²SCAN relaxation in a fixed cell, 2 runs (60 atoms, 16 k-points): 1.7 min (8 steps) and 1.8 min (9 steps) on 16 vCPUs (Intel Xeon).", "r²SCAN single point, 2 runs: 32 s (5 atoms, 1,728 k-points) and 9.0 min (60 atoms, 144 k-points) on 16 vCPUs (Intel Xeon).", "r²SCAN single point (5 atoms, 192 k-points): 7 s on 4 vCPUs (Intel Xeon).", "Together these used 3.6 vCPU-hours.", "Its runs, timed or not, include those on the perfect crystal."]}}